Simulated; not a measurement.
{"series": "Adsorption of the methylaluminium chlorides on β-Si₃N₄(0001) with 6.0 OH and 6.0 NH per nm²", "what_changes": "the number of Cl", "about": "These values are gathered from the members' own records, and the series may have further members that aren't given here. A pair of members is compared in the methods that have both. The methods disagree on it if two put it in opposite orders, each by more than any stated margin, and it's otherwise too close to tell if one is within that margin. Signs are counted likewise. A percentage is null where the mean size is within the margin. Agreement between methods doesn't show that they're right.", "quantities": [{"quantity": "adsorption energy, in eV", "methods_and_checks": ["Plane-wave PAW DFT, with one adsorbate in a periodic slab's cell. A learned potential proposed the poses, r²SCAN+rVV10 relaxed the best, and the other functionals took its lowest structure, which they relaxed again on metals and left as it was elsewhere, so another form may be lower in them. Each value is for the lowest structure found in which the adsorbate stays whole, counted from the clean slab and the free adsorbate, and is negative for binding. A member that reacted in every start, or in effect in its lowest structure, is missing. Reactions weren't searched for and no barrier was calculated, so a member with no remark on a lower product may be only metastable too. Members can also differ in their cell, as each one's coverage shows, and unlike surfaces in their slab's thickness and in how fully they're ended."], "members": [{"member": "AlMe3", "note": "0.7 per nm²; Al bonded to the surface's O at 1.97 Å; counted from a metastable form of the clean slab; counted from the monomer, though its vapour can be largely dimers; its class is unchecked against measurements", "r²SCAN+rVV10": -1.18, "rev-vdW-DF2": -0.98, "RPBE-D3": -0.94, "HSE06-D3": -1.2, "ωB97M-V": -1.18}, {"member": "AlMe2Cl", "note": "0.7 per nm²; Al bonded to the surface's O at 1.82 Å, hydrogen-bonded, with 1 O–H bond of the slab opened; counted from a metastable form of the clean slab; counted from the monomer, though its vapour can be largely dimers; its class is unchecked against measurements", "r²SCAN+rVV10": -1.6, "rev-vdW-DF2": -1.42, "RPBE-D3": -1.32, "HSE06-D3": -1.65, "ωB97M-V": -1.57}, {"member": "AlCl3", "note": "0.7 per nm²; Al bonded to the surface's O at 1.75 Å, hydrogen-bonded, with 1 O–H bond of the slab opened; counted from a metastable form of the clean slab; counted from the monomer, though its vapour can be largely dimers; its class is unchecked against measurements", "r²SCAN+rVV10": -2.22, "rev-vdW-DF2": -1.98, "RPBE-D3": -1.89, "HSE06-D3": -2.3, "ωB97M-V": -2.25}], "agreement": {"margin": 0.05, "all methods": {"on_each_member's_sign": {"agree": 3, "disagree": 0}, "on_each_pair's_order": {"agree": 3, "disagree": 0}}, "rev-vdW-DF2 against r²SCAN+rVV10": {"on_each_member's_sign": {"agree": 3, "disagree": 0}, "on_each_pair's_order": {"agree": 3, "disagree": 0}, "mean_difference": 0.207, "mean_absolute_difference_as_percent_of_the_mean_size": 12.4, "mean_absolute_difference_in_changes_between_members_as_percent_of_their_mean_size": 5.8}, "RPBE-D3 against r²SCAN+rVV10": {"on_each_member's_sign": {"agree": 3, "disagree": 0}, "on_each_pair's_order": {"agree": 3, "disagree": 0}, "mean_difference": 0.283, "mean_absolute_difference_as_percent_of_the_mean_size": 17.0, "mean_absolute_difference_in_changes_between_members_as_percent_of_their_mean_size": 8.7}, "HSE06-D3 against r²SCAN+rVV10": {"on_each_member's_sign": {"agree": 3, "disagree": 0}, "on_each_pair's_order": {"agree": 3, "disagree": 0}, "mean_difference": -0.05, "mean_absolute_difference_as_percent_of_the_mean_size": 3.0, "mean_absolute_difference_in_changes_between_members_as_percent_of_their_mean_size": 5.8}, "ωB97M-V against r²SCAN+rVV10": {"on_each_member's_sign": {"agree": 3, "disagree": 0}, "on_each_pair's_order": {"agree": 3, "disagree": 0}, "mean_difference": 0.0, "mean_absolute_difference_as_percent_of_the_mean_size": 1.2, "mean_absolute_difference_in_changes_between_members_as_percent_of_their_mean_size": 5.8}}}]}